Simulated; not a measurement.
{"formula": "V7Ru6B8", "space_group": "P6/m", "property": "orbital make-up of the electronic states", "method": {"name": "r²SCAN, with Löwdin's projections of the states", "program": "our DFT code", "known_error": "In our tests on 61 crystals, our DFT code and VASP agreed within 0.05 eV on a centre and 1 point on a share nine times in ten, but another choice of orbitals often changes a share by 10 to 60% of itself, and typically moves a centre by 0.1 eV, or by 0.3 for an early metal's d and 0.7 for a metal's p."}, "notes": ["Our DFT code projects the states on free atoms' orbitals, made orthogonal by Löwdin's method, and our own script averages over energy, so counts and shares are approximate.", "A shell's centre is the mean energy of the middle 80% of its filled states, over all its element's atoms, and its marks are the means around their 10% and 90% points. Its count includes its share of the bonds, so a formally empty shell has one too.", "Energies are from the Fermi level, and states are counted down to −12 eV, or −17 for V 3d and B 2p. A shell may have gaps between its marks, so its centre is a mean and needn't be a level. Weight in a distant band can pull a mark far out, and the centre too.", "Densities of states are of both spins, and are converged to about 5%, except beside narrow peaks and in dips. Those at the Fermi level are averaged over about 0.1 eV, so beside a steep edge they take in its tail.", "The rest of the states lies in shells that aren't named, such as most elements' outer s, or in no orbital, as between the atoms. Most metals' empty p shells aren't projected on, so their neighbours' counts and shares take in part of that weight."], "values": {"filled_shells": {"V 3d": {"electrons_per_atom": 3.8, "centre_eV": -2.79, "lower_mark_eV": -6.2, "upper_mark_eV": -0.6}, "Ru 4d": {"electrons_per_atom": 7.2, "centre_eV": -3.43, "lower_mark_eV": -6.1, "upper_mark_eV": -1.2}, "B 2p": {"electrons_per_atom": 2.6, "centre_eV": -5.04, "lower_mark_eV": -8.8, "upper_mark_eV": -2.2}}, "states_at_the_fermi_level_per_eV_per_atom": 0.4, "mean_states_per_eV_per_atom_in_ranges_from_the_fermi_level": {"−1.5 to 0 eV": 0.49, "−0.3 to 0 eV": 0.44, "0 to 0.3 eV": 0.42, "0 to 1.5 eV": 0.84}, "shares_at_the_fermi_level_percent": {"V 3d": 63, "Ru 4d": 30, "B 2p": 5, "the rest": 3}, "states_at_the_fermi_level_per_eV_per_atom_of_its_element": {"V 3d": 0.75, "Ru 4d": 0.42, "B 2p": 0.052}}, "structure": {"cell": {"a": 9.162, "c": 2.942}, "sites": [["V", "1a", 0, 0, 0], ["V", "6j", 0.0884, 0.3562, 0], ["Ru", "6k", 0.1482, 0.6417, 0.5], ["B", "2c", "1/3", "2/3", 0], ["B", "6k", 0.0626, 0.8446, 0.5]], "relaxed_in": "r²SCAN", "starting_structure": "a guess, made by putting other elements into another crystal's structure, and relaxing or resizing it with learned potentials"}, "ground_state": {"method": "r²SCAN", "program": "our DFT code", "energy_above_hull_meV_per_atom": 0, "magnetic_order": "none"}, "notes_on_the_results": {"notes": ["Within 1.5 eV of the Fermi level the density of states, per eV and atom and averaged over about 0.1 eV, is highest (1.31) at +1.45 eV. Within 1.5 eV of the Fermi level it is lowest (0.24) at −0.40 eV."]}, "run_times": {"this_property": ["Our DFT code, r²SCAN single point with density of states (21 atoms, 300 k-points, 1,782-point k-mesh for the density of states): 37 s on 16 vCPUs (AMD EPYC)."]}}